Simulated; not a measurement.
{"title": "Electromigration barriers: the Al interstitial in Mo3Al", "crystal": {"formula": "Mo3Al", "structure": "A15", "space group": "Pm-3n (223)", "r²SCAN conventional cell's edges in Å, and its angles": [4.946, 4.946, 4.946, 90.0, 90.0, 90.0]}, "method": "Plane-wave PAW DFT in our DFT code, in a periodic cell of 128 sites, at the perfect crystal's lattice at 0 K, with no spin–orbit coupling or zero-point energy. The learned potential PET-MAD proposed the starting structures, and gives none of the values. Structures and vibrations are r²SCAN's, without spin, with 0.25 eV of Gaussian smearing and k-points about 0.22 Å⁻¹ apart. Energies are single points on an interpolated mesh that is three times as fine, extrapolated from 0.15 eV of smearing to none, each with a search for lower electronic and magnetic states at 0.32 Å⁻¹. PBEsol and RPBE take those structures, scaled to their own volumes of the crystal. The smooth cutoff's middle is 450 eV in r²SCAN and 360 eV in the others. Each energy is corrected to zero pressure, by r²SCAN's stress and bulk modulus. The vibrations of form 2 and form 3 were run separately, in 35 minutes on an H100, and aren't among its listed runs.", "lab_check": "This method missed its lab check. The main method differed from the measured values of 12 energies of vacancies' formation and migration by 12% on average; 5 elements' activation energies of self-diffusion by 3% on average; 5 elements' diffusion coefficients at high temperatures by a factor of 6.9 on average (all too low); 7 tracers' activation energies in compounds by 27% on average (5 too high); and 4 tracers' diffusion coefficients in compounds by a factor of 110 on average (all too low). Those are in Al, Co, Cu, Mo, MoSi2, Ni2Si, Ni3Al, NiAl, TiAl and W, and we found no firm value for Ru, Rh or Ir. Only the compounds' tracers were outside our limits. Compounds were taken as exactly stoichiometric, though a slight excess of one element can move their energies by more than these misses.", "our_tests": "In r²SCAN, in five or six crystals of high symmetry, cells of over twice the size moved 24 single defects' formation energies by 2% on average (0.13 eV at most), and 10 vacancies' barriers by 2% (0.08 eV). One of those cells' 9 searches for an interstitial missed its lowest form, by 0.2 eV. Denser k-points moved such energies by under 1% on average, and prefactors by up to threefold. A second search, on another potential, repeated 20 of 20 defects' barriers, and VASP's single points differed on 13 by under 1% on average (0.04 eV at most). A search can still miss a lower form or route. ", "about": "As this defect travels it carries 1 Al atom with it. A migration barrier is the highest saddle of the lowest route found on which the defect advances without end, over the lowest form that has the same atoms, which needn't lie on that route. How much it carries depends on its number too, so the activation energy adds its formation energy, with atoms taken from or given to the bulk. That is an effective energy at 300 °C, with the chemical potentials that the bulk's single defects set at the exact composition. Rates are from classical harmonic transition-state theory, with the forms in equilibrium with each other, and are poor for barriers under about 0.15 eV. All methods use r²SCAN's vibrations of all the free atoms, in which any mode under 1.0 THz counts as that, but for a saddle's unstable one. Diffusion is that of a walk on the listed hops. A hop with no prefactor of its own takes that of r²SCAN's limiting one, and a form with no vibrations of its own takes the entropy of r²SCAN's lowest. The walk's count of parallel paths can be threefold off. The temperatures stand for a working chip, an accelerated test and the hottest step in making its wiring, at zero pressure. The current's force isn't calculated here. Lengths are in Å, volumes in Å³, charges in e and moments in μB. Bader charges are rough, and are left out where the program found their basins unstable.", "search": {"about": "The potential tried the extra atom's hops, alone and in exchange with a neighbour. The defect could have at most two further misplaced atoms or empty sites, within about 5 Å. It sought no saddle over 7 eV. r²SCAN screened the likely hops by single points, and refined the lowest routes by climbing-image elastic bands.", "on the potential": {"forms": 4, "elastic bands": 71}, "in r²SCAN": {"single points": 13, "relaxations": 8, "elastic bands": 8}}, "effective formation energy of its lowest form, eV": {"r²SCAN": 7.15, "PBEsol": 7.08, "RPBE": 6.6, "spread": "0.55 eV, or 8% of their mean size"}, "supercell": [[9.8923, 9.8923, 0.0], [9.8923, 0.0, 9.8923], [9.8923, -9.8923, 0.0]], "perfect crystal, in r²SCAN": {"Al": {"mean Bader charge": 1.18, "mean Bader volume": 8.3}, "Mo": {"mean Bader charge": -0.39, "mean Bader volume": 17.4}}, "forms, with energies over each method's lowest": [{"form": 1, "energy, eV": {"r²SCAN": 0.0, "PBEsol": 0.0, "RPBE": 0.0}, "in r²SCAN": {"parts": [{"part": "Al interstitial", "neighbours": {"Mo": "1 at 2.30, 2 at 2.43, 2 at 2.63, 2 at 2.86", "Al": "2 at 2.44"}, "Bader charge": 0.89, "Bader volume": 8.9}], "dumbbell": "Al and Mo share Mo's site, 2.30 Å apart along about ⟨101⟩.", "other atoms far off any site, with that distance": [["Mo", 1.35]], "structure": {"elements, in order": "Al33Mo96", "positions": [[-0.0295, -0.013, 0.0034], [12.3433, -7.4213, 2.477], [4.9645, -4.9531, -0.0111], [7.4226, -2.46, 2.4431], [4.9309, -0.079, 0.0348], [7.4102, 2.3935, 2.6172], [4.9442, 0.022, 4.944], [17.3007, -7.4125, 7.4377], [4.7273, 5.0815, 0.104], [17.3097, -2.4909, 2.4605], [9.8583, -4.9413, -0.0015], [12.3685, -2.479, 2.4709], [9.8962, -4.9442, 4.9237], [12.3631, -2.495, 7.4173], [9.8796, 0.0177, -0.0017], [12.4321, 2.468, 2.5064], [9.9015, -0.006, 4.9495], [12.2791, 2.464, 7.3918], [10.0357, 5.0254, -0.0088], [12.3685, 7.4251, 2.4821], [9.9256, 4.9511, 5.0128], [22.2605, -2.474, 7.4246], [14.857, -4.9522, 4.9461], [17.3098, -2.4842, 7.4211], [14.8403, 0.0112, -0.0017], [17.3102, 2.4681, 2.4393], [14.8438, 0.0009, 4.949], [17.4125, 2.3391, 7.2037], [14.8104, 4.9552, 4.8584], [17.3461, 7.498, 7.4039], [19.7823, 0.006, 4.9494], [22.2571, 2.479, 7.4376], [8.0931, 3.7081, 0.6739], [21.0125, -0.004, 2.4788], [3.6949, 0.0028, 2.4818], [9.8721, -7.4226, 1.2397], [19.7768, 2.4718, 3.7026], [12.2944, -6.2112, 0.0069], [2.4, 1.1975, 0.0262], [16.0875, 4.952, 2.4481], [8.6589, -4.9429, 2.4525], [4.9466, -2.485, 1.2351], [14.8445, 7.4369, 3.6919], [7.42, -1.2121, -0.005], [7.4144, -3.6964, -0.0071], [6.178, 0.0018, 2.4766], [8.6731, -0.0048, 2.4804], [4.9012, 2.4452, 1.2461], [14.8185, -7.4182, 3.7154], [6.4653, 3.7134, -0.9519], [7.3608, 1.287, -0.0432], [25.9586, 0.0141, 7.4211], [8.6545, 0.0117, 7.4197], [14.8335, -7.4125, 6.1854], [24.7335, 2.4743, 8.6549], [17.3243, -6.1714, 4.9833], [7.427, 1.237, 4.9841], [16.088, -4.9795, 2.4413], [8.7313, 5.0157, 2.6267], [14.841, -2.4444, 1.2364], [14.8455, -2.488, 3.7067], [17.3068, -1.2608, 0.0008], [7.3735, 6.1312, -0.0585], [11.1217, -4.945, 2.4652], [13.5859, -4.9575, 2.5118], [9.8867, -2.4576, 1.2324], [9.8981, -2.4691, 3.7009], [12.3639, -1.2283, 0.0029], [12.2991, -3.695, -0.0001], [21.0266, 4.945, 7.3994], [13.6044, -4.953, 7.4143], [9.9009, -2.476, 6.1678], [19.7878, 7.4173, 8.6511], [12.374, -1.2479, 4.9409], [12.3706, -3.7159, 4.9448], [11.1438, -0.0124, 2.4786], [13.6109, -0.0089, 2.4798], [10.0459, 2.4034, 1.3124], [9.9362, 2.4738, 3.7594], [12.4024, 3.6983, 0.0127], [12.379, 1.2337, 0.0064], [11.1113, -0.0175, 7.4255], [13.5711, -0.0586, 7.3996], [9.8762, 2.4686, 6.1983], [19.7602, -7.4252, 8.6682], [12.3816, 3.7097, 4.9624], [12.3735, 1.221, 4.9547], [11.1784, 4.9453, 2.517], [13.6172, 4.9506, 2.4565], [9.8994, 7.4238, 1.2539], [19.7899, -2.4607, 3.7246], [2.4537, -1.2568, 0.002], [12.403, 6.1821, 0.0076], [21.0349, -4.9385, 7.4458], [13.6157, 4.9137, 7.4212], [19.7913, -2.4641, 6.1917], [19.7782, -2.4589, 8.659], [22.2523, -1.2251, 4.9547], [12.3739, 6.1984, 4.9542], [16.0742, -4.9475, 7.422], [18.5444, -4.9435, 7.4287], [14.8387, -2.4848, 6.1751], [14.8403, -2.4873, 8.6471], [17.3144, -1.2446, 4.9448], [17.318, -3.7066, 4.9599], [16.0783, -0.0142, 2.4668], [18.544, -0.0156, 2.4677], [14.8481, 2.4703, 1.2326], [14.865, 2.4654, 3.7229], [7.4146, -6.1827, -0.0048], [17.3046, 1.223, -0.0048], [16.0482, -0.0365, 7.4198], [18.5478, -0.0279, 7.4217], [14.8407, 2.5056, 6.1957], [14.5524, 2.2162, 8.6744], [17.3183, 3.7379, 4.8752], [17.3114, 1.2222, 4.881], [16.0941, 5.2026, 7.1292], [18.5577, 4.9737, 7.3731], [14.8186, 7.4778, 6.1516], [24.7316, -2.4364, 8.6288], [7.4213, -1.2164, 4.9267], [17.338, 6.222, 4.8722], [21.0179, 0.0148, 7.4265], [23.4864, 0.0117, 7.4196], [19.8219, 2.4845, 6.1671], [19.7528, 2.5063, 8.6687], [12.3684, -6.1827, 4.9493], [22.2561, 1.2428, 4.9514]]}}}, {"form": 2, "energy, eV": {"r²SCAN": 0.02, "PBEsol": 0.04, "RPBE": 0.06}, "in r²SCAN": {"parts": [{"part": "Al interstitial", "neighbours": {"Mo": "1 at 2.21, 1 at 2.33, 1 at 2.37, 1 at 2.70, 1 at 2.72, 1 at 2.85", "Al": "1 at 2.31, 1 at 2.52"}}], "dumbbell": "Al and Mo share Mo's site, 2.21 Å apart.", "other atoms far off any site, with that distance": [["Mo", 0.91]], "its vibrations' entropy over form 1's, with thermal expansion, in k": -0.8, "its share of these defects at 300 °C": 0.36}}, {"form": 3, "energy, eV": {"r²SCAN": 0.11, "PBEsol": 0.1, "RPBE": 0.14}, "in r²SCAN": {"parts": [{"part": "Al interstitial", "neighbours": {"Al": "1 at 2.25, 1 at 2.62", "Mo": "3 at 2.29, 3 at 2.82"}}], "its vibrations' entropy over form 1's, with thermal expansion, in k": 0.1, "its share of these defects at 300 °C": 0.05}}], "hops, with energies likewise": [{"hop": 1, "from form": 3, "to form": 2, "moves": ["Al goes 0.53 Å along about ⟨21-1⟩", "Mo goes 0.43 Å, from Mo's site to off the sites"], "saddle, eV": {"r²SCAN": 0.11, "PBEsol": 0.1, "RPBE": 0.14}, "note": "Its highest point is an end."}, {"hop": 2, "from form": 3, "to form": 2, "moves": ["Al goes 0.86 Å"], "saddle, eV": {"r²SCAN": 0.11, "PBEsol": 0.1, "RPBE": 0.14}, "note": "Its highest point is an end."}, {"hop": 3, "from form": 3, "to form": 3, "moves": ["Al goes 1.13 Å along about ⟨111⟩, from off the sites to Al's site", "Al goes 1.13 Å along about ⟨111⟩, from Al's site to off the sites"], "saddle, eV": {"r²SCAN": 0.17, "PBEsol": 0.18, "RPBE": 0.22}, "r²SCAN Vineyard prefactor from form 1, THz": 0.33}, {"hop": 4, "from form": 3, "to form": 2, "moves": ["Al goes 1.71 Å, from Al's site to off the sites", "Al goes 1.48 Å, from off the sites to Al's site"], "saddle, eV": {"r²SCAN": 0.25, "PBEsol": 0.28, "RPBE": 0.31}, "r²SCAN Vineyard prefactor from form 1, THz": 0.15, "note": "To within 0.15 Å, its saddle is also that of this hop in another orientation, and they share its rate in the diffusion."}], "directions": {"in any direction": {"the hops in one period of r²SCAN's route, each in some orientation and sense": [3, 1, 2, 3, 1, 2], "limiting hop": {"r²SCAN": 3, "PBEsol": 3, "RPBE": 3}, "migration barrier, eV": {"r²SCAN": 0.17, "PBEsol": 0.18, "RPBE": 0.22, "spread": "0.05 eV, or 25% of their mean size"}, "activation energy, with its formation, eV": {"r²SCAN": 7.33, "PBEsol": 7.26, "RPBE": 6.82, "spread": "0.50 eV, or 7% of their mean size"}, "r²SCAN migration volume": -0.4, "rates": {"r²SCAN unstable mode, i THz": 0.9, "r²SCAN Vineyard prefactor from form 1, in the fixed cell, THz": 0.33, "prefactor with thermal expansion, as used, THz": 0.28, "log10 of the passages over one such saddle each way, per second, over the number of defects in the lowest form": {"100 °C": {"r²SCAN": 9.1, "PBEsol": 9.1, "RPBE": 8.5, "spread": 0.6}, "300 °C": {"r²SCAN": 9.9, "PBEsol": 9.9, "RPBE": 9.5, "spread": 0.4}, "400 °C": {"r²SCAN": 10.2, "PBEsol": 10.1, "RPBE": 9.8, "spread": 0.4}}}, "log10 of the defect's own diffusion coefficient at 300 °C, in cm²/s": {"r²SCAN": -6.0, "PBEsol": -6.0, "RPBE": -6.3}, "limiting saddle, in r²SCAN": {"moving atoms": [{"element": "Al", "off the straight line": 0.0, "neighbours": {"Al": "1 at 2.16", "Mo": "3 at 2.35, 3 at 2.70"}}, {"element": "Al", "off the straight line": 0.0, "neighbours": {"Al": "1 at 2.16", "Mo": "3 at 2.35, 3 at 2.70"}}], "structure": {"elements, in order": "Al33Mo96", "positions": [[12.3607, -7.4239, 2.4684], [4.9461, -4.9462, 0.0], [7.4151, -2.469, 2.4619], [5.0237, -0.0385, -0.0079], [7.4304, 2.4772, 2.4691], [4.9462, 0.0, 4.9462], [17.2977, -7.3983, 7.425], [4.9461, 4.9461, 0.0], [17.3173, -2.4869, 2.494], [9.8843, -4.8685, -0.0385], [12.3614, -2.4619, 2.4772], [9.8923, -4.9462, 4.9461], [12.3863, -2.4673, 7.4054], [9.8923, 0.0, 0.0], [12.3665, 2.4742, 2.4742], [9.9307, 0.008, 4.8686], [12.3596, 2.4869, 7.3983], [9.9003, 4.8685, 0.0384], [12.3792, 7.3983, 2.4673], [9.8923, 4.9461, 4.9461], [22.2465, -2.4772, 7.4232], [14.8383, -4.9463, 4.946], [17.3104, -2.4742, 7.4181], [14.7609, 0.0384, 0.008], [17.2906, 2.4673, 2.4869], [14.8385, 0.0, 4.9461], [17.3155, 2.4619, 7.4151], [14.8386, 4.9463, 4.9463], [17.3162, 7.4239, 7.4239], [19.7462, -0.008, 5.0237], [22.2618, 2.469, 7.4304], [0.6237, 0.624, 0.6236], [-0.6237, -0.624, -0.6236], [21.1076, -0.0681, 2.7554], [3.7588, -0.0066, 2.4842], [9.8241, -7.1367, 1.3231], [19.778, 2.4842, 3.7588], [12.3765, -6.1335, -0.0066], [2.7555, 1.3231, -0.0681], [16.0723, 4.9516, 2.4736], [8.6465, -4.9171, 2.479], [4.9457, -2.4814, 1.2386], [14.8381, 7.4169, 3.7128], [7.434, -1.2426, -0.0061], [7.4042, -3.7059, -0.002], [6.1947, 0.0026, 2.4694], [8.6576, 0.0017, 2.4596], [4.9832, 2.4851, 1.2449], [14.8396, -7.4173, 3.7087], [7.4229, 3.6976, -0.0026], [7.4327, 1.2347, -0.0017], [25.9181, 0.0066, 7.4081], [8.5693, 0.0681, 7.1369], [14.8388, -7.4169, 6.1795], [24.7312, 2.4813, 8.6537], [17.311, -6.18, 4.9407], [7.4133, 1.2458, 4.9171], [16.0718, -4.9458, 2.4755], [8.6537, 4.9465, 2.4814], [14.8094, -2.479, 1.2458], [14.833, -2.4736, 3.7123], [17.0291, -1.323, 0.0681], [7.4081, 6.1335, 0.0066], [11.1372, -4.9091, 2.4851], [13.601, -4.9449, 2.475], [9.8906, -2.4596, 1.2347], [9.8897, -2.4693, 3.6976], [12.3519, -1.2347, 0.0017], [12.3616, -3.6976, 0.0026], [21.0304, 4.9171, 7.4133], [13.6046, -4.9516, 7.4187], [9.899, -2.4842, 6.1335], [19.8528, 7.1367, 8.5693], [12.3737, -1.2386, 4.9466], [12.3677, -3.7128, 4.9465], [11.1349, 0.0061, 2.4583], [13.5982, 0.002, 2.4881], [9.8984, 2.4583, 1.2426], [9.8943, 2.4881, 3.7059], [12.3804, 3.7059, 0.002], [12.3506, 1.2426, 0.0061], [11.1163, 0.0038, 7.4057], [13.6037, 0.0086, 7.4147], [9.8837, 2.4776, 6.1809], [19.7808, -7.4055, 8.6683], [12.3682, 3.7116, 4.9402], [12.371, 1.241, 4.9485], [11.1333, 4.9485, 2.4787], [13.6039, 4.9402, 2.4759], [9.8961, 7.4056, 1.224], [19.7932, -2.4776, 3.7114], [2.4866, -1.224, -0.0038], [12.3699, 6.1809, -0.0086], [21.0232, -4.9465, 7.4109], [13.6051, 4.9458, 7.4168], [19.7826, -2.4881, 6.1864], [19.7784, -2.4583, 8.6497], [22.2636, -1.2458, 4.9752], [12.3659, 6.18, 4.9516], [16.073, -4.9402, 7.4164], [18.5436, -4.9485, 7.4136], [14.8444, -2.4759, 6.1807], [14.8361, -2.4787, 8.6513], [17.3059, -1.241, 4.9438], [17.3087, -3.7116, 4.9521], [16.0732, -0.0086, 2.4776], [18.5606, -0.0038, 2.4866], [14.8408, 2.4787, 1.241], [14.8325, 2.4759, 3.7116], [7.4147, -6.1809, 0.0086], [17.298, 1.224, 0.0038], [16.0787, -0.002, 7.4042], [18.542, -0.0061, 7.434], [14.8439, 2.4736, 6.18], [14.8675, 2.479, 8.6465], [17.3091, 3.7128, 4.9458], [17.3033, 1.2386, 4.9457], [16.0759, 4.9449, 7.4173], [18.5397, 4.9091, 7.4072], [14.8373, 7.4173, 6.1836], [24.6937, -2.4851, 8.6474], [7.4072, -1.2449, 4.9091], [17.3096, 6.1836, 4.945], [21.0193, -0.0017, 7.4327], [23.4822, -0.0026, 7.4229], [19.7872, 2.4693, 6.1947], [19.7863, 2.4596, 8.6576], [12.3673, -6.1836, 4.9474], [22.2697, 1.2449, 4.9832]]}}}}, "for reference, copper's vacancy, calculated alike": {"migration barrier, eV": {"r²SCAN": 0.81, "PBEsol": 0.82, "RPBE": 0.69}, "activation energy, with its formation, eV": {"r²SCAN": 1.96, "PBEsol": 2.07, "RPBE": 1.68}}, "run_times": ["r²SCAN relaxation of the crystal, and its stresses in each functional, in our DFT code (8 atoms): 27 s on 16 vCPUs (AMD EPYC).", "r²SCAN relaxation in our DFT code, 5 runs (128 to 129 atoms): 14 to 268 s each on 16 vCPUs (AMD EPYC).", "r²SCAN single point, with a search for lower electronic states, in our DFT code (128 atoms): 438 s on 16 vCPUs (AMD EPYC).", "PBEsol single point, with a search for lower electronic states, in our DFT code, 6 runs (128 to 129 atoms): 16 to 30 s each on one H200.", "RPBE single point, with a search for lower electronic states, in our DFT code, 6 runs (128 to 129 atoms): 15 to 23 s each on one H200.", "r²SCAN vibrations in our DFT code, 5 runs (128 to 129 atoms): 17 to 681 s each on one H200.", "search for forms and paths on a learned potential (129 atoms): 3,783 s on 16 vCPUs (AMD EPYC).", "r²SCAN single points on proposed structures in our DFT code, 3 runs (129 atoms): 61 to 472 s each on 16 vCPUs (AMD EPYC).", "r²SCAN climbing-image elastic band in our DFT code, 8 runs (129 atoms): 25 to 66 s each on one H200.", "r²SCAN relaxation in our DFT code, 4 runs (129 atoms): 9 to 13 s each on one H200.", "r²SCAN single point, with a search for lower electronic states, in our DFT code, 4 runs (129 atoms): 25 to 32 s each on one H200.", "r²SCAN single point, with a search for lower electronic states, in our DFT code (129 atoms): 25 s on one H100."]}